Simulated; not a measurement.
{"formula": "Ba2SnS5", "space_group": "P2_1/c", "property": "Bader charges", "method": {"name": "r²SCAN+rVV10, with Bader's analysis of the density", "program": "our DFT code", "known_error": "In our tests on over 100 crystals, our DFT code's and VASP's mean charges of an element differed by 0.01 e in the median, and by about 0.3 e at most, in perchlorates, where our DFT code's match a calculation with all the electrons."}, "notes": ["Sites are numbered by element in the order of the structure's list, and are given only where an element's atoms differ by 0.05 e or more.", "A Bader charge is not an oxidation state: in a salt it's usually smaller, and in an alloy it also counts how the atoms share the space.", "Our own script averages the atoms' charges, and gives any maximum of the density on a bond between two like atoms of a non-metal or metalloid to those atoms.", "The values leave out spin–orbit coupling.", "The remaining notes are on the crystal's structure and ground state.", "The gap in r²SCAN+rVV10 is typically 20 to 30% too narrow, by our tests."], "values": {"mean_charges_e": {"Ba": 1.51, "Sn": 1.54, "S": -0.91}, "charges_of_unlike_sites_e": {"S1": -0.66, "S2": -0.6, "S3": -1.12, "S4": -1.08, "S5": -1.09}, "mean_basin_volumes_Å3": {"Ba": 26.3, "Sn": 17.6, "S": 29.0}}, "structure": {"cell": {"a": 9.061, "b": 8.455, "c": 12.246, "beta": 113.5}, "sites": [["Ba", "4e", 0.0344, 0.1331, 0.348], ["Ba", "4e", 0.4155, 0.136, 0.1744], ["Sn", "4e", 0.3398, 0.7082, 0.985], ["S", "4e", 0.0506, 0.2502, 0.1018], ["S", "4e", 0.133, 0.5802, 0.4405], ["S", "4e", 0.2694, 0.627, 0.784], ["S", "4e", 0.2838, 0.5107, 0.101], ["S", "4e", 0.4038, 0.1765, 0.9047]], "relaxed_in": "r²SCAN+rVV10", "starting_structure": "a guess, made by putting other elements into another crystal's structure, and relaxing or resizing it with learned potentials"}, "ground_state": {"method": "r²SCAN+rVV10", "program": "our DFT code", "energy_above_hull_meV_per_atom": 0, "magnetic_order": "none"}, "run_times": {"this_property": ["Our DFT code, r²SCAN+rVV10 single point with Bader charges (32 atoms, 48 k-points): 35 s on 16 vCPUs (AMD EPYC)."]}}